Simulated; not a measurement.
{"material": "amorphous Si₅₃Ta₄₁Ti₆ oxynitride with 9% N", "family": "silicate, aluminate and oxynitride glasses", "design": {"Al": 0, "Mg": 0, "Sr": 0, "La": 0, "Y": 0, "Sc": 0, "Ta": 41, "Ti": 6, "nitrogen": 9}, "nominal_atomic_percent": {"Si": 17.04, "Ta": 13.18, "Ti": 1.93, "O": 61.74, "N": 6.11}, "method": "One small cell of this glass, which a learned potential quenched from the melt. r²SCAN in the DFT code relaxed the atoms without spin, in a cell whose volume the potential had set, and HSE06 was run on the result. A gap lies between a cell's highest filled and lowest empty levels at Γ, so tail and defect states count. The formation energy is from the elements' crystals and O₂ and N₂ molecules, with no correction. The quench is many orders of magnitude faster than any real melt's, and the glass has no hydrogen or pores, so a deposited film may be denser or lighter. This composition may crystallise, unmix or lose nitrogen when it is really melted.", "check_against_measurements": "None of these values has been checked against measurements.", "atoms_in_the_cell": {"N": 5, "O": 50, "Si": 14, "Ta": 11, "Ti": 1}, "shows_crystalline_order": false, "formation_energy_ev_per_atom": -2.73, "r2scan_gap_ev": 2.692, "hse06_gap_ev": 3.698, "relaxation": {"converged": true, "steps": 10, "energy_change_ev": -0.267, "largest_force_left_ev_per_angstrom": 0.062}, "structure_from_the_learned_potential": {"cubic_cell_side_angstrom": 10.806, "positions_angstrom": {"N": [[10.43, 10.501, 3.555], [10.718, 1.061, 6.414], [7.977, 1.412, 4.788], [4.684, 9.038, 2.868], [5.405, 1.415, 6.741]], "O": [[7.209, 6.97, 3.008], [0.639, 8.452, 10.347], [10.517, 4.294, 1.859], [6.022, 4.42, 2.99], [6.305, 3.751, 0.374], [0.255, 10.579, 8.936], [5.876, 6.197, 5.368], [2.735, 7.049, 9.666], [9.8, 5.196, 10.268], [1.161, 3.781, 10.535], [0.841, 4.949, 5.744], [6.373, 8.823, 0.553], [8.586, 5.169, 4.861], [4.116, 9.546, 10.083], [8.106, 7.313, 9.871], [10.475, 7.329, 5.034], [9.517, 4.535, 7.519], [3.063, 2.024, 0.297], [1.855, 4.09, 3.461], [1.153, 9.609, 5.726], [2.653, 1.198, 7.529], [6.799, 9.341, 4.747], [7.798, 2.415, 9.187], [5.254, 0.251, 1.267], [7.512, 10.763, 7.103], [8.07, 9.782, 2.341], [2.654, 9.336, 7.793], [2.816, 3.127, 5.755], [2.269, 8.025, 3.678], [3.007, 3.489, 8.815], [3.618, 4.495, 0.466], [9.346, 6.977, 7.41], [3.315, 5.595, 5.079], [5.723, 7.877, 8.965], [4.771, 4.431, 6.937], [6.32, 0.011, 9.683], [4.212, 6.412, 2.436], [1.021, 2.037, 1.97], [9.905, 10.297, 0.65], [5.398, 2.699, 8.917], [2.699, 8.181, 1.194], [4.068, 7.047, 7.111], [10.432, 2.839, 4.017], [5.966, 6.358, 0.353], [1.08, 6.181, 0.743], [1.577, 10.764, 0.39], [2.99, 0.474, 2.523], [10.411, 8.327, 2.437], [5.241, 0.648, 3.914], [7.089, 4.919, 8.919]], "Si": [[2.731, 3.444, 10.381], [5.434, 10.088, 10.803], [4.49, 10.751, 2.689], [6.632, 3.521, 9.629], [0.225, 4.869, 0.441], [6.585, 7.567, 10.281], [1.766, 7.47, 0.111], [3.467, 7.852, 2.573], [0.359, 10.041, 10.45], [0.57, 3.323, 2.823], [2.154, 1.134, 1.294], [4.504, 5.816, 6.171], [2.209, 4.428, 5.018], [9.705, 9.776, 2.187]], "Ta": [[0.575, 8.711, 4.177], [3.907, 2.701, 7.3], [9.944, 5.716, 6.041], [8.778, 5.79, 8.82], [9.883, 1.196, 4.773], [5.16, 5.043, 1.373], [1.253, 10.793, 7.301], [6.683, 1.14, 8.266], [3.808, 8.189, 8.632], [6.668, 8.736, 2.993], [6.548, 0.42, 5.359]], "Ti": [[6.945, 5.516, 4.11]]}}, "structure_relaxed_by_dft": {"cubic_cell_side_angstrom": 10.806, "positions_angstrom": {"N": [[10.387, 10.491, 3.677], [10.676, 1.079, 6.444], [7.953, 1.457, 4.821], [4.696, 9.036, 2.842], [5.454, 1.444, 6.734]], "O": [[7.21, 7.001, 3.022], [0.61, 8.482, 10.379], [10.501, 4.277, 1.841], [6.067, 4.468, 2.961], [6.335, 3.804, 0.342], [0.229, 10.626, 8.977], [5.848, 6.183, 5.378], [2.683, 7.032, 9.709], [9.874, 5.196, 10.22], [1.229, 3.805, 10.576], [0.858, 4.909, 5.754], [6.407, 8.864, 0.467], [8.558, 5.157, 4.859], [4.058, 9.468, 10.112], [8.11, 7.312, 9.799], [10.447, 7.282, 5.002], [9.433, 4.495, 7.46], [3.089, 2.043, 0.36], [1.847, 4.06, 3.44], [1.102, 9.566, 5.785], [2.639, 1.166, 7.44], [6.826, 9.312, 4.777], [7.829, 2.437, 9.207], [5.212, 0.249, 1.235], [7.526, 10.762, 7.099], [8.093, 9.761, 2.356], [2.594, 9.328, 7.862], [2.819, 3.089, 5.741], [2.315, 7.999, 3.739], [3.017, 3.407, 8.82], [3.69, 4.518, 0.416], [9.456, 6.933, 7.411], [3.31, 5.56, 5.035], [5.707, 7.902, 8.888], [4.729, 4.404, 6.911], [6.171, 0.05, 9.621], [4.215, 6.416, 2.397], [0.989, 2.005, 1.974], [9.931, 10.363, 0.711], [5.443, 2.735, 8.877], [2.664, 8.209, 1.245], [3.984, 6.989, 7.125], [10.416, 2.865, 4.027], [5.974, 6.409, 0.286], [1.065, 6.206, 0.81], [1.62, 10.753, 0.409], [2.983, 0.484, 2.571], [10.5, 8.379, 2.442], [5.316, 0.6, 3.874], [7.109, 4.944, 8.881]], "Si": [[2.786, 3.435, 10.396], [5.377, 10.067, 10.776], [4.492, 10.744, 2.672], [6.665, 3.545, 9.597], [0.258, 4.877, 0.455], [6.59, 7.618, 10.187], [1.736, 7.499, 0.155], [3.472, 7.848, 2.593], [0.356, 10.078, 10.486], [0.551, 3.305, 2.813], [2.166, 1.128, 1.321], [4.457, 5.801, 6.162], [2.208, 4.383, 4.996], [9.732, 9.8, 2.234]], "Ta": [[0.592, 8.659, 4.218], [3.918, 2.672, 7.283], [9.951, 5.652, 6.024], [8.816, 5.779, 8.806], [9.85, 1.223, 4.783], [5.219, 5.09, 1.332], [1.181, 0.01, 7.301], [6.732, 1.155, 8.269], [3.736, 8.161, 8.64], [6.674, 8.761, 3.035], [6.565, 0.421, 5.387]], "Ti": [[6.932, 5.545, 4.12]]}}, "run_times": ["a learned potential's quench at 7 K/ps in LAMMPS, 4 melts to a run, 4 runs (398 to 401 atoms): 3,429 to 3,519 s each on 4 vCPUs (AMD EPYC).", "a learned potential's quench of 6 small cells in LAMMPS (81 atoms): 168 s on 4 vCPUs (AMD EPYC).", "r²SCAN relaxation, 6 runs (81 to 84 atoms): 44 to 322 s each on 16 vCPUs (AMD EPYC, Intel Xeon).", "r²SCAN single point, 6 runs (81 to 84 atoms): 7 to 12 s each on 16 vCPUs (AMD EPYC, Intel Xeon).", "HSE06 single point, 6 runs (81 to 84 atoms): 19 to 38 s each on 16 vCPUs (AMD EPYC, Intel Xeon)."]}